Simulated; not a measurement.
{"material": "amorphous As₄₈Ge₉Se₄₃", "family": "chalcogenide glasses", "design": {"Ge": 9, "As": 48, "Sb": 0, "Si": 0, "Ga": 0, "chalcogens": {"Se": 100}}, "nominal_atomic_percent": {"As": 48, "Ge": 9, "Se": 43.0}, "method": "One small cell of this glass, which a learned potential quenched from the melt. r²SCAN-D3 in the DFT code relaxed the atoms without spin, in a cell whose volume the potential had set, and HSE06 was run on the result. A gap lies between a cell's highest filled and lowest empty levels at Γ. The gap without tail states leaves about four orbitals per hundred atoms out of each band. The formation energy is from the elements' crystals, with no correction. The quench is many orders of magnitude faster than any real melt's, and the glass has no hydrogen or pores, so a deposited film may be denser or lighter. This composition may crystallise or unmix when it is really melted. In tests r²SCAN-D3 lowered the potential's resting cells by 20 to 75 meV/atom, so the potential's structures are approximate.", "check_against_measurements": "None of these values has been checked against measurements.", "atoms_in_the_cell": {"As": 38, "Ge": 7, "Se": 34}, "shows_crystalline_order": false, "formation_energy_ev_per_atom": -0.024, "r2scan_gap_ev": 0.963, "r2scan_gap_without_tail_states_ev": 1.552, "hse06_gap_ev": 1.348, "hse06_gap_without_tail_states_ev": 2.009, "relaxation": {"converged": true, "steps": 20, "energy_change_ev": -1.625, "largest_force_left_ev_per_angstrom": 0.053}, "structure_from_the_learned_potential": {"cubic_cell_side_angstrom": 13.286, "positions_angstrom": {"As": [[5.903, 6.881, 4.784], [8.273, 9.844, 9.652], [6.741, 5.858, 8.082], [6.903, 3.691, 9.407], [2.229, 9.429, 13.222], [9.019, 7.132, 0.413], [8.702, 6.511, 11.283], [0.667, 5.497, 11.786], [12.583, 1.587, 8.061], [3.768, 5.921, 5.744], [11.416, 11.922, 8.567], [10.948, 11.579, 11.021], [8.486, 11.414, 11.554], [5.685, 8.74, 12.607], [1.561, 2.064, 0.2], [12.504, 8.58, 10.139], [0.973, 5.405, 3.118], [6.496, 11.11, 8.44], [1.569, 11.316, 9.551], [12.769, 4.345, 6.096], [13.135, 10.131, 8.247], [10.284, 6.625, 5.488], [0.009, 10.285, 0.505], [6.996, 8.189, 1.401], [0.864, 12.748, 0.326], [9.962, 2.05, 2.838], [8.048, 12.471, 6.944], [6.888, 8.012, 10.571], [0.724, 3.62, 8.131], [6.149, 6.073, 2.378], [10.949, 8.671, 2.993], [0.425, 10.58, 2.941], [11.033, 2.526, 6.308], [12.489, 6.879, 8.337], [4.084, 1.476, 11.029], [1.353, 7.735, 10.942], [2.522, 12.934, 7.829], [7.172, 4.616, 11.782]], "Ge": [[12.389, 4.624, 1.678], [3.982, 6.567, 1.393], [4.836, 0.23, 1.163], [9.218, 1.695, 10.917], [3.174, 11.869, 0.181], [3.722, 9.518, 6.996], [6.861, 0.29, 3.539]], "Se": [[0.608, 0.313, 6.51], [4.334, 5.804, 8.089], [7.502, 0.106, 10.511], [7.317, 11.633, 4.812], [9.892, 10.922, 7.008], [11.472, 1.05, 4.485], [12.474, 4.802, 9.749], [9.191, 3.159, 9.016], [8.955, 8.31, 4.341], [3.134, 11.555, 5.969], [1.679, 1.876, 11.088], [6.095, 9.23, 6.979], [2.404, 7.914, 5.824], [2.738, 4.596, 1.742], [1.134, 12.876, 2.717], [11.373, 11.007, 3.369], [3.282, 9.631, 9.34], [4.748, 2.311, 13.192], [4.21, 12.361, 11.375], [9.905, 9.258, 0.092], [11.296, 0.629, 11.414], [8.015, 2.229, 4.26], [7.175, 12.949, 1.26], [10.15, 7.131, 7.872], [2.948, 8.583, 2.094], [8.807, 3.155, 12.768], [12.509, 2.53, 0.567], [12.199, 6.264, 13.213], [12.312, 7.762, 4.835], [4.555, 0.837, 3.457], [1.009, 3.442, 4.489], [10.406, 4.442, 2.996], [4.404, 6.712, 12.339], [7.18, 5.09, 5.817]]}}, "structure_relaxed_by_dft": {"cubic_cell_side_angstrom": 13.286, "positions_angstrom": {"As": [[5.847, 6.949, 4.641], [8.207, 9.884, 9.756], [6.545, 6.045, 7.918], [6.636, 3.903, 9.31], [1.9, 9.174, 12.808], [8.895, 7.37, 0.32], [8.533, 6.723, 11.262], [0.366, 5.516, 11.826], [12.929, 1.573, 8.428], [3.574, 6.278, 5.466], [11.385, 12.033, 8.444], [10.869, 11.81, 10.905], [8.499, 11.478, 11.627], [5.336, 8.657, 12.546], [1.651, 1.646, 0.346], [12.186, 8.749, 10.21], [1.024, 5.246, 3.166], [6.557, 11.171, 8.442], [1.599, 11.141, 9.614], [12.655, 4.328, 6.272], [13.039, 10.178, 8.26], [10.193, 6.383, 5.423], [0.018, 10.69, 0.195], [6.799, 8.302, 1.268], [1.721, 12.462, 0.758], [10.234, 1.672, 3.211], [8.139, 12.465, 6.95], [6.671, 8.136, 10.53], [0.614, 3.926, 8.396], [5.99, 6.166, 2.226], [10.84, 8.557, 2.914], [0.147, 10.351, 2.707], [11.259, 2.253, 6.673], [12.234, 7.08, 8.378], [4.208, 1.247, 11.047], [1.05, 7.713, 10.924], [2.8, 12.944, 8.309], [7.059, 4.79, 11.683]], "Ge": [[12.517, 4.294, 1.755], [3.758, 6.36, 1.245], [5.164, 0.477, 1.246], [9.035, 1.868, 10.574], [4.126, 11.586, 0.555], [3.946, 9.727, 6.942], [7.043, 0.431, 3.683]], "Se": [[1.182, 0.673, 6.849], [4.091, 5.955, 7.786], [7.413, 0.205, 10.344], [7.324, 11.669, 4.821], [9.952, 10.895, 6.916], [11.843, 0.883, 4.831], [12.159, 4.953, 9.854], [8.843, 3.284, 8.624], [8.877, 8.07, 4.239], [3.69, 11.988, 6.309], [1.739, 1.573, 11.243], [6.252, 9.252, 6.984], [2.71, 8.537, 5.323], [2.721, 4.258, 1.743], [1.308, 12.425, 3.103], [11.222, 10.902, 3.419], [3.164, 9.397, 9.168], [4.918, 2.35, 13.02], [4.367, 12.162, 11.503], [9.896, 9.455, 13.165], [11.089, 0.867, 11.25], [8.355, 2.175, 4.608], [7.523, 13.25, 1.427], [9.991, 7.328, 7.722], [2.157, 8.088, 1.685], [8.82, 3.332, 12.413], [12.624, 2.166, 0.665], [12.034, 6.061, 0.165], [12.23, 7.374, 4.596], [4.825, 1.258, 3.502], [1.112, 3.503, 4.843], [10.488, 4.08, 2.97], [4.179, 6.529, 12.204], [6.982, 5.079, 5.716]]}}, "run_times": ["a learned potential's quench at 0.5 K/ps in LAMMPS, 4 melts to a run, 4 runs (400 atoms): 7,047 to 7,108 s each on 4 vCPUs (AMD EPYC).", "a learned potential's quench of 6 small cells in LAMMPS (79 atoms): 321 s on 4 vCPUs (AMD EPYC).", "r²SCAN-D3 relaxation, 6 runs (79 atoms): 188 to 416 s each on 16 vCPUs (AMD EPYC, Intel Xeon).", "r²SCAN-D3 single point, 6 runs (79 atoms): 10 to 18 s each on 16 vCPUs (AMD EPYC, Intel Xeon).", "HSE06 single point, 6 runs (79 atoms): 25 to 93 s each on 16 vCPUs (AMD EPYC)."]}